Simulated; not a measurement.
{"series": "Selective deposition: MoO₂(acac)₂ [bis(acetylacetonato)dioxomolybdenum] on a layer of each inhibitor on amorphous Si₃N₄ with 4.3 NH₂ and 4.3 NH per nm²", "what_changes": "the inhibitor", "about": "These values are gathered from the members' own records, and the series may have further members that aren't given here. A pair of members is compared in the methods that have both. The methods disagree on it if two put it in opposite orders, each by more than any stated margin, and it's otherwise too close to tell if one is within that margin. Signs are counted likewise. A percentage is null where the mean size is within the margin. Agreement between methods doesn't show that they're right.", "quantities": [{"quantity": "the whole precursor's adsorption energy on the full layer, in eV", "methods_and_checks": ["Plane-wave PAW DFT on slabs in the DFT code. Learned potentials proposed the structures, r²SCAN+rVV10 converged them, and any other method is a single point on those. Energies have no zero-point terms. Each member has the fastest of its searched reactions, by transition-state theory at 250 °C and 10 Pa, so the sort can change along the series. A product can fall back until its by-product leaves, or until a further step uses it up, which is assumed to take a second. An H atom that splits off an arriving molecule on a metal is assumed not to return. The layer is one packing in a small periodic cell, on an ideal slab, and a missing molecule repeats in every cell. A real layer has a range of gaps, and boundaries and dirt, and can spread aside to make room. A co-reactant can also change it, as by hydrolysing a silane's remaining ligands. So these numbers don't say whether a real film grows. No barrier in a layer has been checked against a measurement. Forty cases on layers were searched again, from another seed and with twice the effort. In r²SCAN+rVV10, 76 bound states moved by 0.06 eV on average (5% of the binding), and three were lower by 0.2 to 0.9 eV. 126 reactions' tops moved by 0.15 eV (13% of their mean distance from the gas's level): 12 were lower by 0.2 to 1.3 eV, and 14 higher by 0.2 to 1.0. So the fastest rate at 250 °C moved over a hundredfold on 17 of 75 faces. Both searches share their potentials and their rules for sites, and can miss the same path. These are calculated steps on ideal slabs, and no forecast of whether or where a film grows, even where the methods agree. A rule that we built on such steps called 22 of 50 published cases of selective deposition rightly (44%), where always saying “no selectivity” gets 25."], "members": [{"member": "AcOH [acetic acid]", "r²SCAN+rVV10": -1.04, "rev-vdW-DF2": -0.87, "optB88-vdW": -1.26, "HSE06-D3(BJ)": -1.1, "ωB97M-V": -1.11}, {"member": "Hacac [acetylacetone (enol)]", "r²SCAN+rVV10": -1.09, "rev-vdW-DF2": -0.96, "optB88-vdW": -1.33, "HSE06-D3(BJ)": -1.1}], "agreement": {"margin": 0.1, "all methods": {"on_each_member's_sign": {"agree": 2, "disagree": 0}, "on_each_pair's_order": {"agree": 0, "disagree": 0, "too_close_to_tell": 1}}, "rev-vdW-DF2 against r²SCAN+rVV10": {"on_each_member's_sign": {"agree": 2, "disagree": 0}, "on_each_pair's_order": {"agree": 0, "disagree": 0, "too_close_to_tell": 1}, "mean_difference": 0.15, "mean_absolute_difference_as_percent_of_the_mean_size": 14.1, "mean_absolute_difference_in_changes_between_members_as_percent_of_their_mean_size": null}, "optB88-vdW against r²SCAN+rVV10": {"on_each_member's_sign": {"agree": 2, "disagree": 0}, "on_each_pair's_order": {"agree": 0, "disagree": 0, "too_close_to_tell": 1}, "mean_difference": -0.23, "mean_absolute_difference_as_percent_of_the_mean_size": 21.6, "mean_absolute_difference_in_changes_between_members_as_percent_of_their_mean_size": null}, "HSE06-D3(BJ) against r²SCAN+rVV10": {"on_each_member's_sign": {"agree": 2, "disagree": 0}, "on_each_pair's_order": {"agree": 0, "disagree": 0, "too_close_to_tell": 1}, "mean_difference": -0.035, "mean_absolute_difference_as_percent_of_the_mean_size": 3.3, "mean_absolute_difference_in_changes_between_members_as_percent_of_their_mean_size": null}}}, {"quantity": "the energy of the fastest reaction's top on the full layer, from the reactants, in eV", "methods_and_checks": ["Plane-wave PAW DFT on slabs in the DFT code. Learned potentials proposed the structures, r²SCAN+rVV10 converged them, and any other method is a single point on those. Energies have no zero-point terms. Each member has the fastest of its searched reactions, by transition-state theory at 250 °C and 10 Pa, so the sort can change along the series. A product can fall back until its by-product leaves, or until a further step uses it up, which is assumed to take a second. An H atom that splits off an arriving molecule on a metal is assumed not to return. The layer is one packing in a small periodic cell, on an ideal slab, and a missing molecule repeats in every cell. A real layer has a range of gaps, and boundaries and dirt, and can spread aside to make room. A co-reactant can also change it, as by hydrolysing a silane's remaining ligands. So these numbers don't say whether a real film grows. No barrier in a layer has been checked against a measurement. Forty cases on layers were searched again, from another seed and with twice the effort. In r²SCAN+rVV10, 76 bound states moved by 0.06 eV on average (5% of the binding), and three were lower by 0.2 to 0.9 eV. 126 reactions' tops moved by 0.15 eV (13% of their mean distance from the gas's level): 12 were lower by 0.2 to 1.3 eV, and 14 higher by 0.2 to 1.0. So the fastest rate at 250 °C moved over a hundredfold on 17 of 75 faces. Both searches share their potentials and their rules for sites, and can miss the same path. These are calculated steps on ideal slabs, and no forecast of whether or where a film grows, even where the methods agree. A rule that we built on such steps called 22 of 50 published cases of selective deposition rightly (44%), where always saying “no selectivity” gets 25."], "members": [{"member": "AcOH [acetic acid]", "note": "N–H* + MoO₂(acac)₂ → N–MoO₂(acac)* + Hacac.", "r²SCAN+rVV10": 0.94, "rev-vdW-DF2": 1.21, "optB88-vdW": 0.75, "HSE06-D3(BJ)": 1.18, "ωB97M-V": 0.95}, {"member": "Hacac [acetylacetone (enol)]", "note": "N–H* + MoO₂(acac)₂ → N–MoO₂(acac)* + Hacac. Its top is a constrained structure, and no saddle.", "r²SCAN+rVV10": 3.52, "rev-vdW-DF2": 3.81, "optB88-vdW": 3.43, "HSE06-D3(BJ)": 3.89}], "agreement": {"margin": 0.1, "all methods": {"on_each_member's_sign": {"agree": 2, "disagree": 0}, "on_each_pair's_order": {"agree": 1, "disagree": 0}}, "rev-vdW-DF2 against r²SCAN+rVV10": {"on_each_member's_sign": {"agree": 2, "disagree": 0}, "on_each_pair's_order": {"agree": 1, "disagree": 0}, "mean_difference": 0.28, "mean_absolute_difference_as_percent_of_the_mean_size": 12.6, "mean_absolute_difference_in_changes_between_members_as_percent_of_their_mean_size": 0.8}, "optB88-vdW against r²SCAN+rVV10": {"on_each_member's_sign": {"agree": 2, "disagree": 0}, "on_each_pair's_order": {"agree": 1, "disagree": 0}, "mean_difference": -0.14, "mean_absolute_difference_as_percent_of_the_mean_size": 6.3, "mean_absolute_difference_in_changes_between_members_as_percent_of_their_mean_size": 3.9}, "HSE06-D3(BJ) against r²SCAN+rVV10": {"on_each_member's_sign": {"agree": 2, "disagree": 0}, "on_each_pair's_order": {"agree": 1, "disagree": 0}, "mean_difference": 0.305, "mean_absolute_difference_as_percent_of_the_mean_size": 13.7, "mean_absolute_difference_in_changes_between_members_as_percent_of_their_mean_size": 5.0}}}, {"quantity": "the whole precursor's adsorption energy on the layer with one molecule missing, in eV", "methods_and_checks": ["Plane-wave PAW DFT on slabs in the DFT code. Learned potentials proposed the structures, r²SCAN+rVV10 converged them, and any other method is a single point on those. Energies have no zero-point terms. Each member has the fastest of its searched reactions, by transition-state theory at 250 °C and 10 Pa, so the sort can change along the series. A product can fall back until its by-product leaves, or until a further step uses it up, which is assumed to take a second. An H atom that splits off an arriving molecule on a metal is assumed not to return. The layer is one packing in a small periodic cell, on an ideal slab, and a missing molecule repeats in every cell. A real layer has a range of gaps, and boundaries and dirt, and can spread aside to make room. A co-reactant can also change it, as by hydrolysing a silane's remaining ligands. So these numbers don't say whether a real film grows. No barrier in a layer has been checked against a measurement. Forty cases on layers were searched again, from another seed and with twice the effort. In r²SCAN+rVV10, 76 bound states moved by 0.06 eV on average (5% of the binding), and three were lower by 0.2 to 0.9 eV. 126 reactions' tops moved by 0.15 eV (13% of their mean distance from the gas's level): 12 were lower by 0.2 to 1.3 eV, and 14 higher by 0.2 to 1.0. So the fastest rate at 250 °C moved over a hundredfold on 17 of 75 faces. Both searches share their potentials and their rules for sites, and can miss the same path. These are calculated steps on ideal slabs, and no forecast of whether or where a film grows, even where the methods agree. A rule that we built on such steps called 22 of 50 published cases of selective deposition rightly (44%), where always saying “no selectivity” gets 25."], "members": [{"member": "AcOH [acetic acid]", "r²SCAN+rVV10": -1.05, "rev-vdW-DF2": -0.89, "optB88-vdW": -1.33, "HSE06-D3(BJ)": -1.14}, {"member": "Hacac [acetylacetone (enol)]", "r²SCAN+rVV10": -1.13, "rev-vdW-DF2": -0.96, "optB88-vdW": -1.35, "HSE06-D3(BJ)": -1.15, "ωB97M-V": -1.17}], "agreement": {"margin": 0.1, "all methods": {"on_each_member's_sign": {"agree": 2, "disagree": 0}, "on_each_pair's_order": {"agree": 0, "disagree": 0, "too_close_to_tell": 1}}, "rev-vdW-DF2 against r²SCAN+rVV10": {"on_each_member's_sign": {"agree": 2, "disagree": 0}, "on_each_pair's_order": {"agree": 0, "disagree": 0, "too_close_to_tell": 1}, "mean_difference": 0.165, "mean_absolute_difference_as_percent_of_the_mean_size": 15.1, "mean_absolute_difference_in_changes_between_members_as_percent_of_their_mean_size": null}, "optB88-vdW against r²SCAN+rVV10": {"on_each_member's_sign": {"agree": 2, "disagree": 0}, "on_each_pair's_order": {"agree": 0, "disagree": 0, "too_close_to_tell": 1}, "mean_difference": -0.25, "mean_absolute_difference_as_percent_of_the_mean_size": 22.9, "mean_absolute_difference_in_changes_between_members_as_percent_of_their_mean_size": null}, "HSE06-D3(BJ) against r²SCAN+rVV10": {"on_each_member's_sign": {"agree": 2, "disagree": 0}, "on_each_pair's_order": {"agree": 0, "disagree": 0, "too_close_to_tell": 1}, "mean_difference": -0.055, "mean_absolute_difference_as_percent_of_the_mean_size": 5.0, "mean_absolute_difference_in_changes_between_members_as_percent_of_their_mean_size": null}}}, {"quantity": "the energy of the fastest reaction's top on the layer with one molecule missing, from the reactants, in eV", "methods_and_checks": ["Plane-wave PAW DFT on slabs in the DFT code. Learned potentials proposed the structures, r²SCAN+rVV10 converged them, and any other method is a single point on those. Energies have no zero-point terms. Each member has the fastest of its searched reactions, by transition-state theory at 250 °C and 10 Pa, so the sort can change along the series. A product can fall back until its by-product leaves, or until a further step uses it up, which is assumed to take a second. An H atom that splits off an arriving molecule on a metal is assumed not to return. The layer is one packing in a small periodic cell, on an ideal slab, and a missing molecule repeats in every cell. A real layer has a range of gaps, and boundaries and dirt, and can spread aside to make room. A co-reactant can also change it, as by hydrolysing a silane's remaining ligands. So these numbers don't say whether a real film grows. No barrier in a layer has been checked against a measurement. Forty cases on layers were searched again, from another seed and with twice the effort. In r²SCAN+rVV10, 76 bound states moved by 0.06 eV on average (5% of the binding), and three were lower by 0.2 to 0.9 eV. 126 reactions' tops moved by 0.15 eV (13% of their mean distance from the gas's level): 12 were lower by 0.2 to 1.3 eV, and 14 higher by 0.2 to 1.0. So the fastest rate at 250 °C moved over a hundredfold on 17 of 75 faces. Both searches share their potentials and their rules for sites, and can miss the same path. These are calculated steps on ideal slabs, and no forecast of whether or where a film grows, even where the methods agree. A rule that we built on such steps called 22 of 50 published cases of selective deposition rightly (44%), where always saying “no selectivity” gets 25."], "members": [{"member": "AcOH [acetic acid]", "note": "N–H* + MoO₂(acac)₂ → N–MoO₂(acac)* + Hacac.", "r²SCAN+rVV10": 0.36, "rev-vdW-DF2": 0.67, "optB88-vdW": 0.22, "HSE06-D3(BJ)": 0.46}, {"member": "Hacac [acetylacetone (enol)]", "note": "N–H* + MoO₂(acac)₂ → N–MoO₂(acac)* + Hacac.", "r²SCAN+rVV10": 1.07, "rev-vdW-DF2": 1.21, "optB88-vdW": 0.73, "HSE06-D3(BJ)": 1.14, "ωB97M-V": 1.08}], "agreement": {"margin": 0.1, "all methods": {"on_each_member's_sign": {"agree": 2, "disagree": 0}, "on_each_pair's_order": {"agree": 1, "disagree": 0}}, "rev-vdW-DF2 against r²SCAN+rVV10": {"on_each_member's_sign": {"agree": 2, "disagree": 0}, "on_each_pair's_order": {"agree": 1, "disagree": 0}, "mean_difference": 0.225, "mean_absolute_difference_as_percent_of_the_mean_size": 31.5, "mean_absolute_difference_in_changes_between_members_as_percent_of_their_mean_size": 23.9}, "optB88-vdW against r²SCAN+rVV10": {"on_each_member's_sign": {"agree": 2, "disagree": 0}, "on_each_pair's_order": {"agree": 1, "disagree": 0}, "mean_difference": -0.24, "mean_absolute_difference_as_percent_of_the_mean_size": 33.6, "mean_absolute_difference_in_changes_between_members_as_percent_of_their_mean_size": 28.2}, "HSE06-D3(BJ) against r²SCAN+rVV10": {"on_each_member's_sign": {"agree": 2, "disagree": 0}, "on_each_pair's_order": {"agree": 1, "disagree": 0}, "mean_difference": 0.085, "mean_absolute_difference_as_percent_of_the_mean_size": 11.9, "mean_absolute_difference_in_changes_between_members_as_percent_of_their_mean_size": 4.2}}}]}